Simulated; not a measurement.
{"material": "amorphous Si₆₇Ta₂₆Sc₇ oxide", "family": "silicate, aluminate and oxynitride glasses", "design": {"Al": 0, "Mg": 0, "Sr": 0, "La": 0, "Y": 0, "Sc": 7, "Ta": 26, "Ti": 0, "nitrogen": 0}, "nominal_atomic_percent": {"Si": 21.65, "Ta": 8.4, "Sc": 2.26, "O": 67.69}, "method": "One small cell of this glass, which a learned potential quenched from the melt. r²SCAN in the DFT code relaxed the atoms without spin, in a cell whose volume the potential had set, and HSE06 was run on the result. A gap lies between a cell's highest filled and lowest empty levels at Γ, so tail and defect states count. The formation energy is from the elements' crystals and O₂ and N₂ molecules, with no correction. The quench is many orders of magnitude faster than any real melt's, and the glass has no hydrogen or pores, so a deposited film may be denser or lighter. This composition may crystallise or unmix when it is really melted.", "check_against_measurements": "None of these values has been checked against measurements.", "atoms_in_the_cell": {"O": 53, "Sc": 1, "Si": 17, "Ta": 7}, "shows_crystalline_order": false, "formation_energy_ev_per_atom": -2.886, "r2scan_gap_ev": 4.058, "hse06_gap_ev": 5.197, "relaxation": {"converged": true, "steps": 9, "energy_change_ev": -0.268, "largest_force_left_ev_per_angstrom": 0.055}, "structure_from_the_learned_potential": {"cubic_cell_side_angstrom": 10.688, "positions_angstrom": {"O": [[9.295, 9.716, 7.653], [3.781, 7.08, 8.659], [3.382, 7.983, 6.064], [10.054, 8.781, 3.922], [1.604, 9.068, 7.827], [8.938, 10.67, 2.524], [9.562, 6.445, 10.099], [3.382, 1.062, 3.992], [8.217, 10.238, 5.125], [7.477, 8.595, 3.155], [5.941, 5.939, 7.513], [7.909, 1.976, 9.056], [1.828, 1.959, 5.825], [4.983, 7.011, 2.803], [8.485, 7.716, 6.052], [2.415, 5.556, 6.931], [9.796, 7.658, 1.684], [7.062, 3.647, 4.58], [7.132, 4.133, 10.258], [2.906, 5.224, 2.276], [6.975, 6.141, 4.398], [9.521, 6.232, 4.102], [3.512, 10.648, 6.552], [0.565, 5.159, 1.029], [9.963, 0.264, 10.214], [6.709, 0.315, 0.506], [8.344, 8.845, 10.586], [3.842, 9.263, 3.18], [8.277, 5.146, 6.367], [6.23, 2.908, 7.323], [3.173, 9.957, 9.976], [5.959, 8.585, 5.59], [4.687, 4.983, 5.692], [5.582, 8.91, 10.49], [1.098, 6.837, 3.068], [2.417, 3.191, 8.227], [9.749, 3.858, 9.866], [7.005, 8.411, 8.362], [2.233, 7.204, 0.694], [5.813, 10.575, 3.471], [5.19, 4.452, 3.129], [4.164, 0.691, 1.482], [6.839, 0.293, 7.317], [0.272, 8.603, 10.007], [1.081, 5.441, 9.163], [7.418, 5.071, 1.988], [8.591, 2.284, 0.857], [1.638, 9.991, 5.264], [0.713, 1.072, 8.014], [5.056, 5.328, 0.733], [7.001, 6.715, 10.527], [5.275, 1.237, 9.165], [0.373, 3.734, 7.148]], "Sc": [[2.459, 8.112, 9.702]], "Si": [[8.665, 9.598, 3.733], [2.605, 0.657, 5.329], [1.307, 2.377, 7.293], [6.651, 5.321, 0.53], [6.74, 4.76, 3.457], [6.55, 1.588, 8.206], [1.583, 4.596, 7.886], [8.401, 6.333, 5.267], [4.276, 0.142, 3.003], [6.906, 8.19, 9.938], [2.527, 9.292, 6.479], [8.352, 3.103, 10.153], [9.703, 7.887, 0.11], [10.291, 7.365, 3.217], [1.703, 6.129, 1.738], [10.577, 5.187, 10.248], [4.459, 5.569, 2.23]], "Ta": [[6.432, 4.47, 6.32], [4.117, 6.436, 6.948], [7.5, 9.276, 6.691], [8.513, 0.409, 0.763], [4.8, 10.673, 10.515], [5.643, 8.592, 3.736], [0.03, 10.115, 8.653]]}}, "structure_relaxed_by_dft": {"cubic_cell_side_angstrom": 10.688, "positions_angstrom": {"O": [[9.325, 9.724, 7.635], [3.729, 6.933, 8.722], [3.445, 7.996, 6.132], [10.081, 8.796, 3.92], [1.622, 9.069, 7.808], [8.975, 10.653, 2.484], [9.579, 6.431, 10.076], [3.582, 1.081, 4.034], [8.26, 10.292, 5.117], [7.547, 8.556, 3.202], [5.935, 6.025, 7.443], [7.887, 1.967, 9.142], [1.906, 1.971, 5.766], [4.963, 7.02, 2.741], [8.431, 7.757, 6.048], [2.353, 5.554, 6.905], [9.828, 7.644, 1.661], [7.001, 3.689, 4.595], [7.126, 4.152, 10.296], [2.865, 5.215, 2.237], [6.855, 6.172, 4.488], [9.421, 6.266, 4.081], [3.558, 10.667, 6.604], [0.526, 5.137, 1.023], [9.96, 0.29, 10.168], [6.77, 0.282, 0.452], [8.372, 8.838, 10.576], [3.899, 9.257, 3.346], [8.251, 5.168, 6.369], [6.216, 2.952, 7.423], [3.216, 9.895, 9.933], [5.98, 8.713, 5.582], [4.618, 4.854, 5.804], [5.587, 8.877, 10.54], [1.059, 6.782, 3.099], [2.392, 3.168, 8.171], [9.744, 3.834, 9.845], [6.992, 8.495, 8.365], [2.154, 7.215, 0.702], [5.938, 10.47, 3.293], [5.116, 4.488, 3.147], [4.172, 0.595, 1.487], [6.858, 0.349, 7.335], [0.257, 8.604, 9.962], [1.067, 5.384, 9.145], [7.341, 5.132, 2.035], [8.606, 2.326, 0.909], [1.758, 10.005, 5.236], [0.689, 1.06, 7.905], [5.02, 5.34, 0.71], [7.003, 6.719, 10.509], [5.258, 1.233, 9.211], [0.361, 3.701, 7.073]], "Sc": [[2.422, 8.054, 9.688]], "Si": [[8.693, 9.619, 3.727], [2.726, 0.665, 5.332], [1.315, 2.365, 7.206], [6.624, 5.352, 0.558], [6.652, 4.806, 3.495], [6.535, 1.613, 8.261], [1.548, 4.561, 7.843], [8.344, 6.357, 5.292], [4.367, 0.094, 3.024], [6.931, 8.207, 9.936], [2.583, 9.318, 6.491], [8.345, 3.122, 10.196], [9.717, 7.874, 0.089], [10.261, 7.359, 3.218], [1.641, 6.119, 1.736], [10.572, 5.162, 10.231], [4.41, 5.579, 2.201]], "Ta": [[6.396, 4.475, 6.344], [4.079, 6.401, 6.989], [7.509, 9.343, 6.659], [8.537, 0.457, 0.75], [4.804, 10.623, 10.519], [5.693, 8.528, 3.725], [0.045, 10.135, 8.63]]}}, "run_times": ["a learned potential's quench at 7 K/ps in LAMMPS, 4 melts to a run, 4 runs (396 to 402 atoms): 3,793 to 4,425 s each on 4 vCPUs (AMD EPYC).", "a learned potential's quench of 6 small cells in LAMMPS (77 atoms): 227 s on 4 vCPUs (AMD EPYC).", "r²SCAN relaxation, 6 runs (77 to 83 atoms): 67 to 107 s each on 16 vCPUs (AMD EPYC).", "r²SCAN single point, 6 runs (77 to 83 atoms): 5 to 15 s each on 16 vCPUs (AMD EPYC, Intel Xeon).", "HSE06 single point, 6 runs (77 to 83 atoms): 19 to 43 s each on 16 vCPUs (AMD EPYC, Intel Xeon)."]}